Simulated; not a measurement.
{"material": "amorphous Si₇₈Sc₂₂ oxynitride with 9% N", "family": "silicate, aluminate and oxynitride glasses", "design": {"Al": 0, "Mg": 0, "Sr": 0, "La": 0, "Y": 0, "Sc": 22, "Ta": 0, "Ti": 0, "nitrogen": 9}, "nominal_atomic_percent": {"Si": 27.77, "Sc": 7.83, "O": 58.6, "N": 5.8}, "method": "One small cell of this glass, which a learned potential quenched from the melt. r²SCAN in the DFT code relaxed the atoms without spin, in a cell whose volume the potential had set, and HSE06 was run on the result. A gap lies between a cell's highest filled and lowest empty levels at Γ, so tail and defect states count. The formation energy is from the elements' crystals and O₂ and N₂ molecules, with no correction. The quench is many orders of magnitude faster than any real melt's, and the glass has no hydrogen or pores, so a deposited film may be denser or lighter. This composition may crystallise, unmix or lose nitrogen when it is really melted.", "check_against_measurements": "None of these values has been checked against measurements.", "atoms_in_the_cell": {"N": 4, "O": 47, "Sc": 6, "Si": 22}, "shows_crystalline_order": false, "formation_energy_ev_per_atom": -2.907, "r2scan_gap_ev": 3.847, "hse06_gap_ev": 5.08, "relaxation": {"converged": true, "steps": 7, "energy_change_ev": -0.108, "largest_force_left_ev_per_angstrom": 0.053}, "structure_from_the_learned_potential": {"cubic_cell_side_angstrom": 10.316, "positions_angstrom": {"N": [[8.789, 2.373, 8.176], [1.288, 2.681, 5.603], [6.33, 6.119, 9.272], [8.958, 5.122, 9.333]], "O": [[5.522, 7.096, 4.411], [8.538, 8.486, 5.434], [4.54, 6.388, 6.798], [4.313, 4.217, 8.382], [0.733, 3.816, 8.237], [5.819, 6.352, 1.407], [9.758, 1.258, 2.082], [4.327, 2.834, 5.544], [2.697, 2.164, 7.796], [1.888, 10.293, 6.266], [0.858, 8.152, 4.877], [0.229, 0.394, 8.602], [10.027, 3.076, 0.271], [6.29, 2.941, 8.941], [9.536, 9.096, 3.093], [1.252, 5.227, 3.635], [8.167, 7.207, 7.617], [2.748, 6.263, 8.807], [8.245, 7.258, 0.533], [6.049, 1.774, 3.722], [9.28, 6.528, 3.815], [2.327, 8.79, 9.659], [1.023, 0.549, 3.942], [4.604, 0.487, 9.107], [0.046, 5.847, 1.436], [5.96, 0.879, 1.136], [6.088, 8.541, 6.54], [6.478, 4.201, 4.557], [1.285, 9.682, 1.593], [3.903, 2.108, 2.306], [2.632, 7.375, 1.551], [2.539, 4.686, 6.602], [3.813, 4.975, 3.317], [7.48, 4.612, 7.234], [9.727, 0.813, 6.098], [3.335, 4.123, 0.662], [3.505, 8.397, 5.595], [1.503, 7.966, 7.331], [3.916, 9.674, 1.129], [6.087, 8.747, 0.029], [0.334, 7.199, 9.608], [6.568, 2.244, 6.445], [8.095, 9.924, 7.646], [1.502, 3.028, 2.173], [9.433, 3.873, 2.793], [2.36, 1.611, 0.134], [6.016, 3.516, 1.603]], "Sc": [[5.721, 5.525, 3.278], [2.731, 3.827, 4.556], [5.39, 4.492, 10.21], [4.708, 2.219, 7.821], [2.465, 5.525, 1.965], [2.16, 0.515, 8.881]], "Si": [[3.594, 5.441, 7.661], [9.284, 0.755, 7.682], [1.698, 7.491, 8.84], [7.681, 5.819, 8.328], [5.868, 2.802, 4.996], [10.082, 5.367, 3.019], [5.177, 10.108, 0.182], [9.688, 3.565, 9.09], [7.699, 8.556, 6.824], [4.944, 7.616, 5.794], [1.963, 8.68, 5.95], [9.521, 6.348, 0.088], [5.558, 2.07, 2.178], [1.728, 3.283, 7.099], [0.887, 1.064, 5.468], [2.548, 8.864, 1.022], [9.62, 8.053, 4.341], [10.201, 2.779, 1.83], [7.332, 3.059, 7.687], [2.82, 2.662, 1.217], [6.596, 7.195, 0.241], [0.236, 10.28, 2.663]]}}, "structure_relaxed_by_dft": {"cubic_cell_side_angstrom": 10.316, "positions_angstrom": {"N": [[8.791, 2.384, 8.115], [1.296, 2.686, 5.65], [6.327, 6.12, 9.244], [8.941, 5.111, 9.314]], "O": [[5.514, 7.088, 4.4], [8.53, 8.466, 5.428], [4.514, 6.371, 6.769], [4.313, 4.221, 8.398], [0.761, 3.77, 8.332], [5.809, 6.344, 1.378], [9.788, 1.258, 2.104], [4.311, 2.869, 5.541], [2.722, 2.162, 7.816], [1.899, 10.297, 6.276], [0.863, 8.15, 4.905], [0.249, 0.443, 8.562], [9.928, 3.037, 0.279], [6.297, 2.927, 8.909], [9.561, 9.112, 3.121], [1.265, 5.251, 3.635], [8.18, 7.209, 7.621], [2.776, 6.294, 8.832], [8.238, 7.233, 0.521], [6.011, 1.777, 3.715], [9.29, 6.537, 3.797], [2.31, 8.805, 9.687], [1.07, 0.571, 3.953], [4.582, 0.483, 9.105], [0.038, 5.825, 1.431], [5.963, 0.898, 1.109], [6.088, 8.513, 6.55], [6.448, 4.222, 4.54], [1.332, 9.67, 1.653], [3.884, 2.074, 2.265], [2.642, 7.347, 1.544], [2.503, 4.694, 6.667], [3.808, 4.928, 3.319], [7.47, 4.622, 7.202], [9.733, 0.789, 6.06], [3.349, 4.106, 0.652], [3.512, 8.402, 5.593], [1.52, 7.99, 7.356], [3.944, 9.649, 1.135], [6.098, 8.754, 10.296], [0.337, 7.16, 9.602], [6.54, 2.261, 6.429], [8.114, 9.914, 7.633], [1.49, 3.094, 2.127], [9.438, 3.88, 2.815], [2.298, 1.603, 0.15], [5.992, 3.528, 1.629]], "Sc": [[5.716, 5.517, 3.252], [2.71, 3.918, 4.636], [5.42, 4.486, 10.223], [4.717, 2.222, 7.793], [2.489, 5.486, 1.956], [2.17, 0.526, 8.892]], "Si": [[3.595, 5.455, 7.69], [9.291, 0.759, 7.643], [1.704, 7.507, 8.864], [7.672, 5.815, 8.298], [5.848, 2.825, 4.969], [10.097, 5.369, 3.019], [5.187, 10.111, 0.175], [9.662, 3.548, 9.092], [7.701, 8.546, 6.82], [4.947, 7.605, 5.78], [1.972, 8.689, 5.966], [9.513, 6.325, 0.085], [5.536, 2.068, 2.169], [1.724, 3.27, 7.153], [0.907, 1.07, 5.479], [2.572, 8.843, 1.045], [9.634, 8.054, 4.349], [10.193, 2.793, 1.835], [7.326, 3.071, 7.649], [2.808, 2.659, 1.202], [6.583, 7.195, 0.216], [0.267, 10.288, 2.691]]}}, "run_times": ["a learned potential's quench at 7 K/ps in LAMMPS, 4 melts to a run, 4 runs (399 to 401 atoms): 4,049 to 4,135 s each on 4 vCPUs (AMD EPYC).", "a learned potential's quench of 6 small cells in LAMMPS (79 atoms): 189 s on 4 vCPUs (AMD EPYC).", "r²SCAN relaxation, 6 runs (79 to 81 atoms): 19 to 104 s each on 16 vCPUs (AMD EPYC, Intel Xeon).", "r²SCAN single point, 6 runs (79 to 81 atoms): 6 to 16 s each on 16 vCPUs (AMD EPYC, Intel Xeon).", "HSE06 single point, 6 runs (79 to 81 atoms): 16 to 50 s each on 16 vCPUs (AMD EPYC, Intel Xeon)."]}